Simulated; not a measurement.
{"material": "amorphous Si₇₂Mg₂₈ oxynitride with 34% N", "family": "silicate, aluminate and oxynitride glasses", "design": {"Al": 0, "Mg": 28, "Sr": 0, "La": 0, "Y": 0, "Sc": 0, "Ta": 0, "Ti": 0, "nitrogen": 34}, "nominal_atomic_percent": {"Si": 29.15, "Mg": 11.34, "O": 39.28, "N": 20.23}, "method": "One small cell of this glass, which a learned potential quenched from the melt. r²SCAN in the DFT code relaxed the atoms without spin, in a cell whose volume the potential had set, and HSE06 was run on the result. A gap lies between a cell's highest filled and lowest empty levels at Γ, so tail and defect states count. The formation energy is from the elements' crystals and O₂ and N₂ molecules, with no correction. The quench is many orders of magnitude faster than any real melt's, and the glass has no hydrogen or pores, so a deposited film may be denser or lighter. This composition may crystallise, unmix or lose nitrogen when it is really melted.", "check_against_measurements": "None of these values has been checked against measurements.", "atoms_in_the_cell": {"Mg": 9, "N": 16, "O": 31, "Si": 23}, "shows_crystalline_order": false, "formation_energy_ev_per_atom": -2.2, "r2scan_gap_ev": 3.081, "hse06_gap_ev": 3.978, "relaxation": {"converged": true, "steps": 7, "energy_change_ev": -0.1, "largest_force_left_ev_per_angstrom": 0.041}, "structure_from_the_learned_potential": {"cubic_cell_side_angstrom": 9.907, "positions_angstrom": {"Mg": [[5.49, 7.192, 0.085], [1.394, 2.577, 2.585], [4.324, 0.655, 8.817], [1.061, 2.389, 8.895], [1.078, 6.08, 3.415], [8.971, 3.77, 4.326], [9.021, 7.303, 1.043], [2.04, 5.921, 9.104], [5.553, 2.788, 3.457]], "N": [[9.357, 3.425, 0.0], [0.946, 0.635, 3.157], [8.556, 1.445, 4.636], [1.298, 3.614, 7.203], [3.643, 9.423, 6.105], [5.381, 5.903, 2.133], [7.082, 8.81, 5.215], [0.069, 5.458, 5.276], [3.364, 1.941, 5.997], [8.39, 4.742, 7.607], [3.869, 5.203, 9.903], [6.152, 5.88, 5.969], [0.906, 6.403, 7.543], [4.684, 7.406, 4.482], [4.039, 3.315, 2.23], [5.724, 0.829, 7.391]], "O": [[3.791, 6.687, 6.886], [6.584, 3.722, 9.536], [7.083, 4.024, 3.391], [2.989, 5.946, 2.623], [7.115, 8.052, 0.877], [2.039, 7.396, 5.076], [0.558, 5.92, 0.556], [8.046, 2.198, 8.0], [1.982, 2.52, 0.731], [7.759, 7.373, 7.433], [6.977, 0.587, 9.806], [4.105, 8.593, 9.52], [7.303, 6.694, 3.654], [6.074, 5.89, 8.663], [0.956, 0.548, 5.992], [4.75, 4.152, 7.443], [9.624, 8.223, 5.793], [7.021, 0.245, 2.635], [4.047, 8.357, 2.166], [4.375, 2.678, 9.421], [0.24, 4.237, 2.594], [0.268, 7.751, 2.671], [5.746, 1.2, 4.653], [9.171, 9.508, 1.151], [3.924, 0.775, 1.089], [2.315, 0.819, 8.254], [8.333, 9.76, 7.564], [8.145, 5.511, 1.484], [1.78, 9.077, 1.001], [1.181, 2.767, 4.646], [3.396, 4.542, 5.353]], "Si": [[6.366, 7.239, 4.877], [4.274, 6.979, 2.932], [2.409, 0.628, 6.658], [4.784, 0.907, 6.026], [0.175, 4.928, 6.999], [7.197, 0.851, 8.163], [3.515, 7.799, 5.693], [8.234, 8.593, 6.489], [0.32, 1.166, 4.625], [3.986, 4.918, 1.654], [3.57, 2.374, 0.895], [6.97, 5.463, 2.646], [0.603, 9.26, 2.157], [8.067, 3.56, 8.848], [7.514, 9.596, 1.157], [9.587, 4.646, 1.088], [3.373, 9.142, 0.933], [7.134, 5.894, 7.405], [0.69, 6.94, 5.976], [7.259, 0.412, 4.288], [2.329, 3.305, 5.864], [4.525, 5.303, 6.346], [5.084, 4.264, 9.041]]}}, "structure_relaxed_by_dft": {"cubic_cell_side_angstrom": 9.907, "positions_angstrom": {"Mg": [[5.475, 7.177, 0.031], [1.383, 2.567, 2.574], [4.307, 0.647, 8.809], [1.058, 2.377, 8.897], [1.045, 6.075, 3.388], [9.003, 3.802, 4.323], [9.018, 7.305, 1.006], [2.046, 5.957, 9.098], [5.592, 2.798, 3.433]], "N": [[9.339, 3.392, 0.043], [0.933, 0.633, 3.155], [8.553, 1.444, 4.653], [1.289, 3.619, 7.205], [3.647, 9.421, 6.143], [5.393, 5.905, 2.149], [7.075, 8.813, 5.248], [0.059, 5.474, 5.274], [3.364, 1.94, 6.014], [8.411, 4.731, 7.63], [3.889, 5.219, 0.004], [6.157, 5.869, 5.961], [0.896, 6.411, 7.542], [4.679, 7.401, 4.492], [4.068, 3.317, 2.214], [5.725, 0.837, 7.405]], "O": [[3.781, 6.682, 6.873], [6.577, 3.695, 9.529], [7.099, 4.049, 3.412], [2.999, 5.95, 2.605], [7.103, 8.053, 0.834], [2.027, 7.423, 5.082], [0.555, 5.908, 0.559], [8.069, 2.188, 7.995], [1.987, 2.521, 0.737], [7.777, 7.331, 7.405], [6.958, 0.598, 9.819], [4.101, 8.596, 9.536], [7.299, 6.732, 3.654], [6.078, 5.864, 8.645], [0.957, 0.553, 5.993], [4.733, 4.154, 7.427], [9.621, 8.246, 5.781], [7.036, 0.205, 2.642], [4.036, 8.374, 2.192], [4.348, 2.686, 9.395], [0.256, 4.242, 2.589], [0.253, 7.75, 2.657], [5.746, 1.202, 4.644], [9.163, 9.491, 1.13], [3.935, 0.783, 1.048], [2.308, 0.808, 8.264], [8.323, 9.726, 7.622], [8.152, 5.519, 1.501], [1.78, 9.078, 1.011], [1.162, 2.769, 4.643], [3.39, 4.535, 5.341]], "Si": [[6.362, 7.244, 4.888], [4.28, 6.988, 2.935], [2.41, 0.628, 6.667], [4.792, 0.908, 6.034], [0.181, 4.932, 6.988], [7.199, 0.857, 8.175], [3.505, 7.809, 5.7], [8.239, 8.585, 6.517], [0.324, 1.171, 4.626], [4.019, 4.921, 1.656], [3.576, 2.383, 0.879], [6.984, 5.485, 2.662], [0.589, 9.26, 2.155], [8.077, 3.545, 8.861], [7.511, 9.587, 1.145], [9.584, 4.641, 1.092], [3.374, 9.155, 0.948], [7.147, 5.858, 7.404], [0.675, 6.953, 5.978], [7.265, 0.402, 4.295], [2.326, 3.305, 5.88], [4.515, 5.31, 6.328], [5.086, 4.256, 9.023]]}}, "run_times": ["a learned potential's quench at 7 K/ps in LAMMPS, 4 melts to a run, 4 runs (398 to 403 atoms): 4,863 to 6,128 s each on 4 vCPUs (AMD EPYC).", "a learned potential's quench of 6 small cells in LAMMPS (79 atoms): 305 s on 4 vCPUs (AMD EPYC).", "r²SCAN relaxation, 6 runs (79 atoms): 28 to 68 s each on 16 vCPUs (AMD EPYC, Intel Xeon).", "r²SCAN single point, 6 runs (79 atoms): 6 to 17 s each on 16 vCPUs (AMD EPYC, Intel Xeon).", "HSE06 single point, 6 runs (79 atoms): 12 to 31 s each on 16 vCPUs (AMD EPYC, Intel Xeon)."]}